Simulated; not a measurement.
{"series": "Single impacts of Ar on α-quartz SiO₂(0001) with 9.7 geminal silanols per nm², along the normal, aimed at a point 0.1 Å from the highest Si atom", "what_changes": "the impact's energy", "about": "These values are gathered from the members' own records, and the series may have further members that aren't given here. A pair of members is compared in the methods that have both. The methods disagree on it if two put it in opposite orders, each by more than any stated margin, and it's otherwise too close to tell if one is within that margin. Signs are counted likewise. A percentage is null where the mean size is within the margin. Agreement between methods doesn't show that they're right.", "quantities": [{"quantity": "the share of its energy that the projectile takes away, in %", "methods_and_checks": ["Each value is from one trajectory of a neutral atom into a slab at rest, by Born–Oppenheimer dynamics in VASP in the functional that is named. It hasn't been checked against measurements. The periodic cells are small, which can change what leaves and the damage. Such cells were tested against much larger ones with Ar, on a learned potential. Where either cell lost an atom off its top, both lost as many in about 70%. The counts of broken bonds differed by 28% of their mean. Bonds are judged by distance."], "members": [{"member": "25 eV", "note": "In r²SCAN: The Ar is reflected, and keeps 1.31 eV (5.2% of its energy). Nothing else leaves within 309 fs. No bond is left broken or new. Its own record lists a doubt.", "r²SCAN": 5.2}, {"member": "50 eV", "note": "In r²SCAN: The Ar is reflected, and keeps 1.56 eV (3.1% of its energy). Nothing else leaves within 401 fs. Once relaxed, atoms of the slab that have moved by over 1 Å: 1 Si, 1 O and 2 H (the deepest began 1.0 Å beneath the host's top). The furthest move is 2.24 Å. Bonds between its remaining atoms that are broken: 1 Si–O. New ones: 2 Si–O (1.74 to 1.85 Å). Its own record lists a doubt.", "r²SCAN": 3.1}]}, {"quantity": "the projectile's greatest depth beneath the host's highest atom, in Å", "methods_and_checks": ["Each value is from one trajectory of a neutral atom into a slab at rest, by Born–Oppenheimer dynamics in VASP in the functional that is named. It hasn't been checked against measurements."], "members": [{"member": "25 eV", "note": "Its own record lists a doubt.", "r²SCAN": -0.35}, {"member": "50 eV", "note": "Its own record lists a doubt.", "r²SCAN": -0.07}]}, {"quantity": "the greatest kinetic energy of any of the slab's atoms, in eV", "methods_and_checks": ["Each value is from one trajectory of a neutral atom into a slab at rest, by Born–Oppenheimer dynamics in VASP in the functional that is named. It hasn't been checked against measurements."], "members": [{"member": "25 eV", "note": "Its own record lists a doubt.", "r²SCAN": 4.49}, {"member": "50 eV", "note": "Its own record lists a doubt.", "r²SCAN": 13.81}]}, {"quantity": "the potential energy at the step with the greatest force on the projectile, in eV", "methods_and_checks": ["Single points in VASP on structures from one r²SCAN trajectory for each member, counted from the slab at rest and the projectile far away. All the methods share those structures, and what an impact leaves is partly chance, so their agreement doesn't make a jump between members a trend. No such energy has been checked against a measurement."], "members": [{"member": "25 eV", "note": "Its own record lists a doubt.", "r²SCAN": 10.89, "r²SCAN+rVV10": 10.72, "PBEsol": 10.31, "RPBE": 11.54}, {"member": "50 eV", "note": "Its own record lists a doubt.", "r²SCAN": 22.91, "r²SCAN+rVV10": 22.74, "PBEsol": 22.05, "RPBE": 23.6}], "agreement": {"margin": 0.2, "all methods": {"on_each_member's_sign": {"agree": 2, "disagree": 0}, "on_each_pair's_order": {"agree": 1, "disagree": 0}}, "r²SCAN+rVV10 against r²SCAN": {"on_each_member's_sign": {"agree": 2, "disagree": 0}, "on_each_pair's_order": {"agree": 1, "disagree": 0}, "mean_difference": -0.17, "mean_absolute_difference_as_percent_of_the_mean_size": 1.0, "mean_absolute_difference_in_changes_between_members_as_percent_of_their_mean_size": 0.0}, "PBEsol against r²SCAN": {"on_each_member's_sign": {"agree": 2, "disagree": 0}, "on_each_pair's_order": {"agree": 1, "disagree": 0}, "mean_difference": -0.72, "mean_absolute_difference_as_percent_of_the_mean_size": 4.3, "mean_absolute_difference_in_changes_between_members_as_percent_of_their_mean_size": 2.3}, "RPBE against r²SCAN": {"on_each_member's_sign": {"agree": 2, "disagree": 0}, "on_each_pair's_order": {"agree": 1, "disagree": 0}, "mean_difference": 0.67, "mean_absolute_difference_as_percent_of_the_mean_size": 4.0, "mean_absolute_difference_in_changes_between_members_as_percent_of_their_mean_size": 0.3}}}]}